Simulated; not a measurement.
{"series": "On the (111) face of a bixbyite oxide, COF₂ hands one F to a metal atom, while the rest of it bonds to an O atom", "what_changes": "the compound", "about": "These values are gathered from the members' own records, and the series may have further members that aren't given here. A pair of members is compared in the methods that have both. The methods disagree on it if two put it in opposite orders, each by more than any stated margin, and it's otherwise too close to tell if one is within that margin. Signs are counted likewise. A percentage is null where the mean size is within the margin. Agreement between methods doesn't show that they're right.", "quantities": [{"quantity": "the saddle's energy from the gas, in eV", "methods_and_checks": ["A model of a step in thermal atomic layer etching. Materials and reagents are varied systematically, so this pair needn't be a known or workable etch. A star marks what is bound to the surface. Each gas is the one written molecule, though some would condense or form dimers, as those of Al and Ga do strongly. Plane-wave PAW DFT on slabs in the DFT code, with no zero-point terms. A learned potential proposed the structures, r²SCAN+rVV10 converged them, and any other method is a single point on those. This sort of step hasn't been checked against measurements on surfaces. RPBE has no dispersion term, so can put a state that dispersion binds, as it does a large adsorbed molecule, far too high. The methods' agreement is therefore also counted without it. A search with twice the effort and another seed led DFT to a highest saddle or a product over 0.1 eV lower in 8 of 28 repeated cases (by up to 1.19 eV), and to another sort of outcome in 3. On bare oxides alone, it found a lower one in 4 of 7. Products in which the halogen has also taken the site of one of the surface's O weren't sought, so the series leave out the few that turned up. "], "members": [{"member": "In₂O₃", "note": "O* + COF₂ → O–COF* + F*. C goes to a bridging O of the same In atom. Another pose relaxed to a reacted state, so there may be an easier way. The C–O bond is already made at the path's start, so its saddle is only a later part's, and an earlier one may lie higher. Its own record lists a doubt. ", "r²SCAN+rVV10": -1.47, "HSE06-D3(BJ)": -1.32, "rev-vdW-DF2": -0.99, "RPBE": -0.2, "ωB97M-V": -1.4}, {"member": "Y₂O₃", "note": "O* + COF₂ → O–COF* + F*. C goes to a bridging O of the same Y atom. The C–O bond forms before the path's start. A rough scan in DFT found no higher saddle on the way into that adduct. The ligand lands beside the reacting atom. Its own record lists a doubt. ", "r²SCAN+rVV10": -2.13, "HSE06-D3(BJ)": -2.08, "rev-vdW-DF2": -1.86, "RPBE": -1.23, "ωB97M-V": -2.06}], "agreement": {"margin": 0.03, "all methods but RPBE": {"on_each_member's_sign": {"agree": 2, "disagree": 0}, "on_each_pair's_order": {"agree": 1, "disagree": 0}}, "all methods": {"on_each_member's_sign": {"agree": 2, "disagree": 0}, "on_each_pair's_order": {"agree": 1, "disagree": 0}}, "HSE06-D3(BJ) against r²SCAN+rVV10": {"on_each_member's_sign": {"agree": 2, "disagree": 0}, "on_each_pair's_order": {"agree": 1, "disagree": 0}, "mean_difference": 0.1, "mean_absolute_difference_as_percent_of_the_mean_size": 5.6, "mean_absolute_difference_in_changes_between_members_as_percent_of_their_mean_size": 15.2}, "rev-vdW-DF2 against r²SCAN+rVV10": {"on_each_member's_sign": {"agree": 2, "disagree": 0}, "on_each_pair's_order": {"agree": 1, "disagree": 0}, "mean_difference": 0.375, "mean_absolute_difference_as_percent_of_the_mean_size": 20.8, "mean_absolute_difference_in_changes_between_members_as_percent_of_their_mean_size": 31.8}, "ωB97M-V against r²SCAN+rVV10": {"on_each_member's_sign": {"agree": 2, "disagree": 0}, "on_each_pair's_order": {"agree": 1, "disagree": 0}, "mean_difference": 0.07, "mean_absolute_difference_as_percent_of_the_mean_size": 3.9, "mean_absolute_difference_in_changes_between_members_as_percent_of_their_mean_size": 0.0}, "RPBE against r²SCAN+rVV10": {"on_each_member's_sign": {"agree": 2, "disagree": 0}, "on_each_pair's_order": {"agree": 1, "disagree": 0}, "mean_difference": 1.08, "mean_absolute_difference_as_percent_of_the_mean_size": 60.3, "mean_absolute_difference_in_changes_between_members_as_percent_of_their_mean_size": 56.1}}}]}